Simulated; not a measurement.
{"formula": "Ba2B12H12", "space_group": "Fm-3", "property": "magnetic ground state among collinear orders", "method": {"name": "r²SCAN", "program": "dft", "known_error": "On metals with no moment on V to Ni or in an f shell in our tests, it told rightly whether a magnet has a net moment or is an antiferromagnet in 4 of 7, gave moments to 7 of 18 that have no magnetic order, and made weak magnets' moments several times too large. Its competing phases and elements may have used any of our builds. Put on one zero, their energies agreed within 0.13 meV per atom in nine of ten, but about one magnetic run in fifty ended in another state."}, "notes": ["The formula unit of a net moment is BaB₆H₆.", "The moments are spins alone, and a site's is that within a sphere whose radius is about 0.4 of its atom's shortest bond.", "The polarisation is averaged over about 0.1 eV."], "caution": "Some of these results are doubtful; see the notes after them.", "values": {"magnetic_order": "ferromagnetic", "kind_of_order_is_decided_in_this_method": true, "net_moment_μB_per_formula_unit": 0.88, "magnetisation_T": 0.072, "site_moments_μB": {"Ba": 0.09}, "spin_polarisation_at_fermi_level_percent": 68, "list_of_orders": [{"order": "parallel spins", "energy_meV_per_magnetic_atom": 0}, {"order": "no moments", "energy_meV_per_magnetic_atom": 17.4}]}, "structure": {"cell": {"a": 10.458}, "sites": [["Ba", "8c", 0.25, 0.25, 0.25], ["B", "48h", 0, 0.0851, 0.1377], ["H", "48h", 0, 0.1398, 0.2393]], "relaxed_in": "r²SCAN", "starting_structure": "a guess, made by putting other elements into another crystal's structure, and relaxing or resizing it with learned potentials"}, "ground_state": {"method": "r²SCAN", "program": "dft", "energy_above_hull_meV_per_atom": 120}, "notes_on_the_results": {"notes": ["By their coarse meshes of k-points, the list's energies can be several meV off.", "DFT often gives a metal weak moments that the real one lacks, so this one's may not be real.", "This is the lowest state found from five collinear starts. The list's distances and energies, per Ba, are from rougher runs with fewer k-points, on the structure relaxed from parallel spins. With the two compared states relaxed and with the full k-points, the best other state lies 7.1 meV per Ba higher. Most of the moment lies outside the spheres of the atoms that count as magnetic, so these energies aren't couplings between those atoms' spins.", "The ground state's Fermi level lies about 0.8 eV above a gap of about 5.4 eV, with 2 electrons between them for every 26 atoms."]}}